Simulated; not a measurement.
{"property": "how strain changes a point defect's energies", "host": "silicon", "formula": "Si", "defect": "an interstitial F", "symbol": "F_i", "method": "Plane-wave PAW DFT, in a supercell of 256 sites with one k-point away from Γ, Gaussian smearing of 0.01 eV and no symmetry, at 0 K and without vibrations, dispersion or spin–orbit coupling. Each charge starts from its own lowest site, structure and spin, which a search of many sites, rebonded shapes and random moves had found in r²SCAN and HSE06, without strain and with an older build. HSE06 relaxed the atoms to 0.005 eV/Å without strain, and to 0.01 at each strain of the series. DD-r²SCAN and r²SCAN each moved the atoms again, without strain. Each method has its own lattice and elastic constants, and its cutoff's middle is 510 eV in HSE06, 570 eV in DD-r²SCAN and 570 eV in r²SCAN. DD-r²SCAN is a dielectric-dependent global hybrid on r²SCAN, whose 8.5% of exact exchange is the inverse of r²SCAN's optical permittivity. G₀W₀ gives only the slope of the host's gap, on r²SCAN's orbitals and lattice and among 6×6×6 k-points, and warned that its gap or screening isn't converged. Each relaxed cell was searched for lower electronic states. A strained one starts from the unstrained structure and magnetic order, so another form may come lower under strain. Dipoles come from the stress less the perfect supercell's, averaged over the defect's own symmetry. Charged formation energies have Kumagai and Oba's correction, with r²SCAN's static permittivity and its slope in the strain. Their dipoles take the band edge's own slope, in place of the program's estimated offset.", "known_error": "Against measurements, and as a share of their mean size, HSE06 missed the volumes of 12 dopants in Si, Ge, GaAs and diamond by 20% on average, the pressure shifts of 16 levels in Si, Ge, GaAs and InP by 19%, and the traceless dipoles of 6 defects in Si and diamond by 26%, with every clear sign right. Most of those levels' shifts are largely the band's own. No other host was checked, and so no oxide or nitride.", "definitions": "Strain and stress are positive in tension. The conventional cell's a lies along x and its b in the plane of x and y, and tensors are listed as xx, yy, zz, yz, xz and xy. The elastic dipole is minus the formation energy's slope in the strain, with the atoms' chemical potentials fixed. The relaxation volume is that energy's slope in the pressure, where 1 Å³ is 6.24 meV/GPa. It's the crystal's change of volume at a fixed number of sites. An atom's listed neighbours are only its nearest, and may leave out bonds that are over about a tenth longer. A charged defect's values depend on where its electrons go, and have the Fermi level tied to the valence band's top unless they name the conduction band. Where a strain splits either edge, dipoles and slopes take its mean, while the series takes the highest valence state and the lowest conduction one. Under biaxial strain the crystal is a film on the named plane with a free face, and under uniaxial stress a bar along the named direction with free sides, both by linear elasticity. Slopes are for the printed orientation under each equivalent plane or direction. The series takes at each sign the one that lowers the energy most, as if the defect could turn. Each charge is oriented and turned by itself, so the difference of two charges' printed slopes needn't be a level's.", "notes": [], "host_crystal": {"space_group": "Fd-3m", "a_b_c_Å": {"HSE06": [5.439, 5.439, 5.439], "DD-r²SCAN": [5.438, 5.438, 5.438], "r²SCAN": [5.444, 5.444, 5.444]}, "volume_per_atom_Å3": {"HSE06": 20.11, "DD-r²SCAN": 20.1, "r²SCAN": 20.17}, "bulk_modulus_GPa": {"HSE06": 98, "DD-r²SCAN": 99, "r²SCAN": 97}, "elastic_constants_in_HSE06_GPa": {"C11": 169, "C12": 63, "C44": 81}, "band_gap_eV": {"HSE06": 1.14, "DD-r²SCAN": 1.13, "r²SCAN": 0.77}, "gap_under_pressure_meV_per_GPa": {"HSE06": -17.8, "DD-r²SCAN": -17.0, "r²SCAN": -17.7, "G₀W₀": -15.4}, "dipole_to_add_per_unit_charge_for_the_conduction_band_in_HSE06_eV": [-1.7, -1.7, -1.7, 0.0, 0.0, 0.0]}, "states": [{"charge": 1, "net_spin_μB": 0, "structure_in_HSE06": {"point_group_within_0.04_Å": "-3m", "in_words": "One F lies between the sites, with 2 Si at 1.75 Å. The host's other largest moves are Si by 0.57 Å and Si by 0.57 Å.", "nearest_atoms_Å": ["F 0.00 0.00 0.00", "Si -1.01 1.00 1.01", "Si 1.00 -1.01 -1.00"]}, "Bader_charges_and_volumes_in_HSE06": "F -0.99 e and 13.2 Å³", "elastic_dipole_eV": {"HSE06": [8.4, 8.4, 8.4, 4.2, -4.2, -4.2], "DD-r²SCAN": [8.3, 8.3, 8.3, 4.2, -4.2, -4.2], "r²SCAN": [8.2, 8.2, 8.2, 4.2, -4.2, -4.2]}, "relaxation_volume_Å3": {"HSE06": 13.7, "DD-r²SCAN": 13.5, "r²SCAN": 13.6}, "relaxation_volume_with_the_Fermi_level_at_the_conduction_band_Å3": {"HSE06": 10.9, "DD-r²SCAN": 10.8, "r²SCAN": 10.8}, "slopes_of_the_formation_energy": {"meV_per_%_of_biaxial_strain": {"(0 0 1), (0 1 0), (1 0 0)": {"HSE06": -106, "DD-r²SCAN": -106, "r²SCAN": -104}}, "meV_per_%_of_strain_under_uniaxial_stress": {"[1 1 0], [1 0 1], [0 1 -1]": {"HSE06": -5, "DD-r²SCAN": -4, "r²SCAN": -4}, "[1 -1 0], [1 0 -1], [0 1 1]": {"HSE06": -94, "DD-r²SCAN": -95, "r²SCAN": -94}}}}, {"charge": -1, "net_spin_μB": 0, "structure_in_HSE06": {"point_group_within_0.04_Å": "-43m", "in_words": "One F lies between the sites, with 4 Si at 2.32 to 2.33 Å and 6 Si at 2.75 to 2.76 Å.", "nearest_atoms_Å": ["F 0.00 0.00 0.00", "Si -1.35 -1.34 -1.34", "Si 1.34 -1.34 1.34", "Si 1.34 1.34 -1.34", "Si -1.35 1.34 1.34", "Si 0.00 0.00 2.75", "Si 0.00 -2.75 0.00", "Si 0.00 0.00 -2.75", "Si 2.75 0.00 0.00", "Si 0.00 2.76 0.00", "Si -2.76 0.00 0.00"]}, "Bader_charges_and_volumes_in_HSE06": "F -0.88 e and 10.5 Å³", "elastic_dipole_eV": {"HSE06": [3.3, 3.3, 3.3, 0.0, 0.0, 0.0], "DD-r²SCAN": [3.5, 3.5, 3.5, 0.0, 0.0, 0.0], "r²SCAN": [3.5, 3.5, 3.5, 0.0, 0.0, 0.0]}, "relaxation_volume_Å3": {"HSE06": 5.5, "DD-r²SCAN": 5.7, "r²SCAN": 5.7}, "relaxation_volume_with_the_Fermi_level_at_the_conduction_band_Å3": {"HSE06": 8.3, "DD-r²SCAN": 8.4, "r²SCAN": 8.6}, "slopes_of_the_formation_energy": {"meV_per_%_of_biaxial_strain": {"(0 0 1), (0 1 0), (1 0 0)": {"HSE06": -42, "DD-r²SCAN": -44, "r²SCAN": -44}}, "meV_per_%_of_strain_under_uniaxial_stress": {"[1 1 0], [1 -1 0], [1 0 -1], [0 1 1], [1 0 1], [0 1 -1]": {"HSE06": -20, "DD-r²SCAN": -21, "r²SCAN": -21}}}}], "levels": [{"transition": "(+1/-1)", "above_the_valence_band_eV": {"HSE06": 0.81, "DD-r²SCAN": 0.77, "r²SCAN": 0.55}, "growth_of_its_distance_from_the_valence_band_meV_per_GPa": {"HSE06": -26, "DD-r²SCAN": -25, "r²SCAN": -25}, "growth_of_its_distance_from_the_conduction_band_meV_per_GPa": {"HSE06": 8, "DD-r²SCAN": 8, "r²SCAN": 7}}], "agreement_of_the_methods": "Each of the defect's volumes and slopes has 3 methods. Of the 10 that aren't close to zero, they agree on every sign, and their range is a median 4% of the largest size. They agree on the order of the charges' volumes.", "series_in_HSE06": {"hydrostatic_pressure": {"volume_change_%": [-1.5, 0.0, 1.5], "pressure_GPa": [1.52, 0.0, -1.42], "band_gap_eV": [1.109, 1.136, 1.162], "charge_+1": {"change_in_formation_energy_meV": [128, 0, -124], "the_same_at_the_conduction_band_meV": [101, 0, -98], "mean_distance_from_F_to_its_2_nearest_Si_Å": [1.742, 1.746, 1.75]}, "charge_-1": {"change_in_formation_energy_meV": [51, 0, -49], "mean_distance_from_F_to_its_4_nearest_Si_Å": [2.317, 2.326, 2.336]}, "(+1/-1)_above_the_valence_band_eV": [0.769, 0.808, 0.845]}, "biaxial_strain_on_(0 0 1)_unless_another_is_named": {"strain_%": [-2.0, -1.0, 0.0, 1.0, 2.0], "stress_GPa": [-3.92, -1.9, 0.0, 1.8, 3.49], "volume_change_per_unit_strain": 1.26, "band_gap_eV": [0.89, 1.015, 1.136, 0.965, 0.8], "rise_of_the_valence_top_beyond_its_mean_slope_meV": [97, 46, 0, 86, 169], "what_spin–orbit_coupling_would_add_to_that_rise_meV": [0, 0, 0, -14, -15], "charge_+1": {"change_in_formation_energy_meV": [306, 151, 0, -20, -42], "the_same_at_the_conduction_band_meV": [60, 30, 0, -191, -378], "mean_distance_from_F_to_its_2_nearest_Si_Å": [1.74, 1.743, 1.746, 1.749, 1.753]}, "charge_-1": {"change_in_formation_energy_meV": [-8, -3, 0, -126, -248], "mean_distance_from_F_to_its_4_nearest_Si_Å": [2.311, 2.319, 2.326, 2.335, 2.343]}, "(+1/-1)_above_the_valence_band_eV": [0.651, 0.731, 0.808, 0.755, 0.705]}, "uniaxial_stress_along_[1 1 0]_unless_another_is_named": {"strain_%": [-1.0, 0.0, 1.0], "stress_GPa": [-1.76, 0.0, 1.7], "volume_change_per_unit_strain": 0.59, "band_gap_eV": [1.027, 1.136, 1.048], "rise_of_the_valence_top_beyond_its_mean_slope_meV": [74, 0, 40], "what_spin–orbit_coupling_would_add_to_that_rise_meV": [-13, 0, -5], "charge_+1": {"direction": ["[1 1 0]", null, "[1 -1 0]"], "change_in_formation_energy_meV": [78, 0, -54], "the_same_at_the_conduction_band_meV": [-31, 0, -142], "mean_distance_from_F_to_its_2_nearest_Si_Å": [1.747, 1.746, 1.75]}, "charge_-1": {"change_in_formation_energy_meV": [-55, 0, -60], "mean_distance_from_F_to_its_4_nearest_Si_Å": [2.323, 2.326, 2.33]}, "(+1/-1)_above_the_valence_band_eV": [0.741, 0.808, 0.805]}}, "run_times": ["HSE06 relaxation and search for lower states of the perfect supercell, in the DFT code (256 atoms): 48 s on one H200.", "HSE06 relaxation and search for lower states, in the DFT code (257 atoms): 55 s on one H200.", "HSE06 relaxations and searches for lower states under strain of the perfect supercell, in the DFT code, 4 runs (256 atoms): 83 to 147 s each on one H200.", "HSE06 relaxations and searches for lower states under strain, in the DFT code, 2 runs (257 atoms): 332 to 348 s each on one H200.", "HSE06 relaxation and search for lower states, in the DFT code (257 atoms): 54 s on one H100.", "DD-r²SCAN relaxation and search for lower states of the perfect supercell, in the DFT code (256 atoms): 62 s on one H200.", "DD-r²SCAN relaxation and search for lower states, in the DFT code (257 atoms): 69 s on one H200.", "DD-r²SCAN relaxation and search for lower states, in the DFT code (257 atoms): 65 s on one H100.", "r²SCAN relaxation and search for lower states of the perfect supercell, in the DFT code (256 atoms): 229 s on 16 vCPUs (AMD EPYC).", "r²SCAN relaxation and search for lower states, in the DFT code, 2 runs (257 atoms): 156 to 164 s each on 16 vCPUs (AMD EPYC)."]}